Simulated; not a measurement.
{"step": "SiClCH3* → SiCH3* + Cl*", "face": "CoSi(100)", "method": "r²SCAN+rVV10 single points in two plane-wave PAW programs, our DFT code and VASP 6.6.1 (at 600 eV, mostly on its GW or hard potentials, with real-space projectors and from a rough start in RPBE), on a saddle and the minima on its two sides, as rev-vdW-DF2 made them from a learned potential's path. They share the slab of 96 atoms, the k-mesh and the smearing. Both values are without spin, so that they can be compared. rev-vdW-DF2 found no moment at the saddle, though r²SCAN may have a lower, magnetic state. The minima needn't be the lowest states of the reactants and products, and a star marks what is adsorbed. This tests the programs, and says nothing of the functional's own error.", "bonded": {"before": "Si to 2 Co and 2 Si; Cl to 1 Co", "top": "Si to 2 Co and 2 Si; Cl to 1 Co and 1 Si", "after": "Si to 2 Co and 1 Si; Cl to 1 Co and 1 Si"}, "top_above_the_minimum_before_it_eV": {"our DFT code": 0.04, "VASP": 0.044, "difference": "0.004 eV, of values near zero"}, "top_above_the_minimum_after_it_eV": {"our DFT code": 0.077, "VASP": 0.08, "difference": "0.003 eV, of values near zero"}, "run_times": ["r²SCAN+rVV10 single point on a slab in our DFT code, with a search for lower electronic states, 3 runs (102 atoms): 177 to 237 s each on 16 vCPUs (AMD EPYC)."]}